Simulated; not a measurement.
{"formula": "SrAl2Cm2O7", "space_group": "I4/mmm", "property": "magnetic ground state among collinear orders", "method": {"name": "r²SCAN", "program": "dft", "known_error": "On compounds of Ce, Yb and the actinides in our tests, it told rightly whether a magnet has a net moment or is an antiferromagnet in 29 of 41, and gave moments to 30 of 43 that have no magnetic order."}, "notes": ["The moments are spins alone, and a site's is that within a sphere whose radius is about 0.4 of its atom's shortest bond.", "The values with spin–orbit coupling rest on a further run, with no atom moved and the spins started along c. All the others leave it out.", "Nearly all the compounds of Cm from which the hull is built are copies of like elements' compounds, so a missing competing phase is likelier than usual.", "The gap in r²SCAN is typically 20 to 30% too narrow, by our tests.", "With spin–orbit coupling a gap in r²SCAN is usually too narrow, so it needn't be nearer the real one than the gap without."], "caution": "Some of these results are doubtful; see the notes after them.", "values": {"magnetic_order": "antiferromagnetic", "kind_of_order_is_decided_in_this_method": true, "net_moment_μB_per_formula_unit": 0.0, "site_moments_μB": {"Cm": [6.39, -6.39]}, "with_spin_orbit": {"sizes_of_spin_moments_μB": {"Cm": 6.21}}, "without_it_on_the_same_k_points": {"sizes_of_spin_moments_μB": {"Cm": 6.39}}, "list_of_orders": [{"order": "the ground state's order (spins opposed in all of the Cm–Cm pairs at 3.73 Å, half at 3.81 Å, none at 5.27 Å and all at 7.25 Å)", "energy_meV_per_magnetic_atom": -19.4}, {"order": "spins opposed in all of the Cm–Cm pairs at 3.73 Å, half at 3.81 Å, none at 5.27 Å and none at 7.25 Å", "energy_meV_per_magnetic_atom": -19.3}, {"order": "spins opposed in none of the Cm–Cm pairs at 3.73 Å, all at 3.81 Å, none at 5.27 Å and none at 7.25 Å", "energy_meV_per_magnetic_atom": -15.9}, {"order": "spins opposed in none of the Cm–Cm pairs at 3.73 Å, all at 3.81 Å, none at 5.27 Å and all at 7.25 Å", "energy_meV_per_magnetic_atom": -15.6}, {"order": "spins opposed in half of the Cm–Cm pairs at 3.73 Å, half at 3.81 Å, all at 5.27 Å and none at 7.25 Å", "energy_meV_per_magnetic_atom": -13.4}, {"order": "parallel spins", "energy_meV_per_magnetic_atom": 0}]}, "structure": {"cell": {"a": 3.726, "c": 20.005}, "sites": [["Sr", "2a", 0, 0, 0], ["Al", "4e", 0, 0, 0.4071], ["Cm", "4e", 0, 0, 0.1812], ["O", "2b", 0, 0, 0.5], ["O", "4e", 0, 0, 0.2985], ["O", "8g", 0, 0.5, 0.1021]], "relaxed_in": "r²SCAN", "starting_structure": "a guess, made by putting other elements into another crystal's structure, with its cell estimated from like compounds, by learned potentials and a fit to DFT's volumes"}, "ground_state": {"method": "r²SCAN", "program": "dft", "energy_above_hull_meV_per_atom": 0}, "notes_on_the_results": {"notes": ["By their coarse meshes of k-points, the list's energies can be several meV off.", "Spins are opposed in all of the Cm–Cm pairs at 3.73 Å and in half at 3.81 Å. The pairs that O bridges at over 140° are Cm–O–Cm at 5.27 Å (162°), all parallel.", "This is the lowest state found from eight collinear starts. The list's distances and energies, per Cm, are from rougher runs with fewer k-points, on the structure relaxed from parallel spins. With the full k-points, and relaxed only where that promised a gain, this state lies 19.4 meV per Cm below parallel spins. Relaxing this order promised next to no gain, so its structure is the one to which the parallel start relaxed. The list leaves out further states, from −13.4 up."]}}